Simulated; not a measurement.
{"material": "amorphous Si₄₉Ta₄₁Y₁₀ oxide", "family": "silicate, aluminate and oxynitride glasses", "design": {"Al": 0, "Mg": 0, "Sr": 0, "La": 0, "Y": 10, "Sc": 0, "Ta": 41, "Ti": 0, "nitrogen": 0}, "nominal_atomic_percent": {"Si": 15.53, "Ta": 12.99, "Y": 3.17, "O": 68.3}, "method": "One small cell of this glass, which a learned potential quenched from the melt. r²SCAN in the DFT code relaxed the atoms without spin, in a cell whose volume the potential had set, and HSE06 was run on the result. A gap lies between a cell's highest filled and lowest empty levels at Γ, so tail and defect states count. The formation energy is from the elements' crystals and O₂ and N₂ molecules, with no correction. The quench is many orders of magnitude faster than any real melt's, and the glass has no hydrogen or pores, so a deposited film may be denser or lighter. This composition may crystallise or unmix when it is really melted.", "check_against_measurements": "None of these values has been checked against measurements.", "atoms_in_the_cell": {"O": 56, "Si": 12, "Ta": 11, "Y": 3}, "shows_crystalline_order": false, "formation_energy_ev_per_atom": -3.019, "r2scan_gap_ev": 4.122, "hse06_gap_ev": 5.236, "relaxation": {"converged": true, "steps": 12, "energy_change_ev": -0.228, "largest_force_left_ev_per_angstrom": 0.051}, "structure_from_the_learned_potential": {"cubic_cell_side_angstrom": 10.797, "positions_angstrom": {"O": [[2.849, 7.086, 10.537], [10.226, 1.849, 6.654], [1.453, 10.145, 5.529], [1.105, 0.041, 10.699], [8.117, 9.734, 10.068], [5.503, 9.921, 9.986], [8.576, 4.716, 2.143], [2.353, 1.439, 8.767], [3.01, 8.572, 6.581], [9.868, 1.664, 9.845], [0.365, 1.833, 1.849], [4.232, 4.997, 8.19], [3.116, 8.692, 3.469], [5.512, 2.734, 5.246], [10.45, 0.664, 4.12], [6.947, 9.691, 7.779], [0.699, 7.456, 5.368], [7.614, 1.026, 3.976], [0.95, 10.266, 8.015], [1.295, 7.208, 8.216], [7.425, 7.918, 5.173], [0.029, 5.287, 6.685], [8.743, 10.187, 5.995], [7.355, 3.605, 10.014], [7.203, 9.712, 1.772], [5.197, 6.782, 5.984], [3.109, 4.205, 10.579], [9.465, 4.876, 8.935], [6.114, 1.757, 0.786], [8.579, 1.306, 1.513], [7.076, 1.169, 9.152], [5.213, 7.292, 9.08], [9.985, 5.547, 4.233], [9.59, 2.978, 3.863], [9.779, 9.701, 1.136], [1.819, 5.139, 4.715], [3.287, 6.331, 2.185], [1.612, 4.368, 2.217], [3.111, 2.928, 6.853], [7.57, 4.369, 4.615], [6.587, 4.429, 7.064], [3.639, 3.283, 3.654], [0.474, 5.697, 10.672], [2.993, 9.652, 9.42], [4.523, 8.503, 1.251], [8.287, 7.455, 0.633], [7.799, 2.343, 6.357], [5.399, 7.328, 3.427], [5.204, 9.312, 5.159], [7.444, 6.934, 7.765], [5.189, 1.149, 3.096], [4.919, 2.544, 9.359], [3.545, 0.857, 5.029], [1.312, 2.628, 4.234], [9.913, 8.307, 7.335], [1.462, 4.05, 8.639]], "Si": [[2.168, 3.944, 3.669], [1.853, 10.79, 9.291], [0.439, 5.862, 5.223], [4.06, 7.682, 2.562], [6.812, 3.498, 5.758], [0.045, 2.036, 3.395], [4.475, 2.009, 4.255], [8.899, 4.474, 3.673], [6.329, 2.35, 10.104], [6.853, 10.329, 9.252], [8.339, 9.042, 0.75], [5.832, 7.83, 4.891]], "Ta": [[8.99, 1.055, 5.34], [10.219, 0.726, 0.587], [0.418, 5.533, 8.576], [3.331, 3.328, 8.643], [2.248, 5.5, 0.716], [5.678, 6.061, 7.628], [8.123, 8.501, 6.871], [4.194, 8.431, 10.172], [3.295, 9.674, 5.073], [1.037, 8.606, 6.903], [6.908, 0.732, 2.234]], "Y": [[1.577, 1.466, 6.476], [8.825, 2.803, 8.373], [8.695, 5.415, 0.185]]}}, "structure_relaxed_by_dft": {"cubic_cell_side_angstrom": 10.797, "positions_angstrom": {"O": [[2.996, 7.036, 10.526], [10.206, 1.79, 6.689], [1.467, 10.067, 5.462], [0.95, 10.731, 10.625], [8.265, 10.033, 10.276], [5.637, 9.874, 10.018], [8.57, 4.789, 2.12], [2.336, 1.428, 8.815], [3.085, 8.595, 6.571], [9.805, 1.68, 9.853], [0.316, 1.773, 1.784], [4.183, 4.98, 8.127], [3.188, 8.687, 3.474], [5.512, 2.736, 5.282], [10.383, 0.663, 4.103], [7.17, 9.657, 7.924], [0.758, 7.401, 5.357], [7.596, 1.081, 3.981], [1.039, 10.23, 7.965], [1.37, 7.163, 8.144], [7.471, 7.891, 5.177], [10.797, 5.28, 6.697], [8.706, 10.164, 5.952], [7.288, 3.666, 10.007], [7.144, 9.749, 1.855], [5.209, 6.793, 5.971], [3.077, 4.214, 10.56], [9.452, 4.914, 8.982], [6.062, 1.758, 0.754], [8.514, 1.328, 1.52], [7.068, 1.237, 9.129], [5.226, 7.315, 9.013], [9.956, 5.559, 4.24], [9.578, 2.998, 3.787], [9.751, 9.68, 1.357], [1.774, 5.071, 4.722], [3.302, 6.333, 2.201], [1.633, 4.356, 2.198], [3.024, 2.92, 6.844], [7.549, 4.366, 4.571], [6.606, 4.455, 7.044], [3.628, 3.295, 3.707], [0.556, 5.782, 10.621], [3.037, 9.683, 9.494], [4.58, 8.48, 1.25], [8.169, 7.539, 0.549], [7.831, 2.376, 6.342], [5.456, 7.314, 3.422], [5.241, 9.303, 5.155], [7.444, 6.902, 7.735], [5.14, 1.158, 3.128], [4.9, 2.584, 9.299], [3.547, 0.868, 5.105], [1.288, 2.568, 4.162], [9.95, 8.264, 7.323], [1.388, 4.01, 8.63]], "Si": [[2.14, 3.908, 3.658], [1.838, 10.76, 9.304], [0.418, 5.817, 5.229], [4.111, 7.657, 2.563], [6.828, 3.51, 5.746], [0.002, 2.016, 3.331], [4.457, 2.024, 4.298], [8.889, 4.489, 3.64], [6.289, 2.387, 10.09], [6.975, 10.397, 9.342], [8.325, 9.088, 0.867], [5.885, 7.84, 4.88]], "Ta": [[8.961, 1.032, 5.337], [10.11, 0.667, 0.571], [0.407, 5.526, 8.586], [3.284, 3.32, 8.611], [2.258, 5.514, 0.707], [5.648, 6.057, 7.607], [8.175, 8.446, 6.891], [4.248, 8.439, 10.181], [3.338, 9.693, 5.046], [1.111, 8.552, 6.857], [6.864, 0.781, 2.243]], "Y": [[1.529, 1.364, 6.513], [8.837, 2.826, 8.36], [8.529, 5.457, 0.163]]}}, "run_times": ["a learned potential's quench at 7 K/ps in LAMMPS, 4 melts to a run, 4 runs (397 to 404 atoms): 2,840 to 3,066 s each on 4 vCPUs (AMD EPYC, Intel Xeon).", "a learned potential's quench of 6 small cells in LAMMPS (79 atoms): 186 s on 4 vCPUs (AMD EPYC).", "r²SCAN relaxation, 6 runs (79 to 82 atoms): 39 to 123 s each on 16 vCPUs (AMD EPYC, Intel Xeon).", "r²SCAN single point, 6 runs (79 to 82 atoms): 6 to 15 s each on 16 vCPUs (AMD EPYC, Intel Xeon).", "HSE06 single point, 6 runs (79 to 82 atoms): 33 to 44 s each on 16 vCPUs (Intel Xeon)."]}